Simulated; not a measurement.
{"material": "P6₃/mcm Ti₅Si₃(0001) on R-3m YOF(0001)", "family": "metals on semiconductors and insulators", "design": {"substrate": "YOF", "film": "Ti5Si3", "fit": 1}, "method": "One abrupt interface between two stoichiometric slabs in vacuum, at 0 K, with the film strained to the substrate. Indices are on the axes of each space group's standard setting. Each crystal was relaxed beforehand in r²SCAN+rVV10 in VASP. The learned potential PET-MAD ranked its faces and endings, and with D3 chose the arrangement, and but for magnetic metals and some other magnets set the film's thinning and inner displacements and each slab's far face, which DFT holds as they are. r²SCAN+rVV10 in our DFT code (PAW, 480 eV, dipole correction) relaxed up to 6 Å on each side of the interface, and the same atoms of each slab alone, for up to three pairs of endings. The values are those of the pair with the highest work of separation less the cost of its two cuts, which is the potential's less what the bare slabs gain in DFT. Band edges are those of the unstrained bulk crystals in HSE06, plus any spin–orbit shift from r²SCAN in VASP, lined up by the atoms' potentials in each slab's middle, and followed to the interface along any field there.", "check_against_measurements": {"summary": "The barriers were compared with published measurements on 249 pairs, whatever face was measured and with a pair's two barriers related by its measured gap, and were 0.45 eV off for electrons and 0.53 for holes (root mean square), with the largest misses on wide gaps. Their differences between two substrates under one metal beat predicting none, though for electrons only narrowly without the gaps of over 5 eV, but those between two metals on one substrate didn't: they were 0.44 eV off against 0.38, though 70% of those measured at 0.2 eV or more had the right sign. The works were compared with those of 62 pairs, mostly from liquid drops on ceramics or glass and then raised by 28% (the median by which the solid metals' calculated surface energies exceed their liquids' measured surface tensions), and were 0.76 J/m² too high on average, most of all on nitrides, SiC and diamond, and their differences were worse than predicting none (1.04 against 0.54 J/m²). The dipole is unchecked. Where two metals' barriers were calculated to differ by 0.65 eV or more, the measured difference was typically a third of that, so a ranking of metals is the calculation's, and may not hold in real contacts. The 25 electron barriers that were calculated at 0.6 eV or less, with 1.5 eV or more for holes, were 0.5 eV too low on average. About a fifth of the library was added after this comparison: most of its magnets, ordered alloys and semimetals, every crystal of over 24 atoms, and those with Pr, Nd or a noble gas. Eleven electron barriers with those metals, seven of them Cr's, were then 0.77 eV off, or 0.43 without Cr on BN, which was 2.2 eV too low. Three more were stopped unfinished.", "properties": {"electron barrier": {"bar": "missed, with an error in a change of substrate of 0.63 eV, against a bar of 0.40 and 1.31 for predicting no change", "least_change_taken_as_resolved": "0.65 eV"}, "hole barrier": {"bar": "missed, with an error in a change of substrate of 0.80 eV, against a bar of 0.40 and 1.71 for predicting no change", "least_change_taken_as_resolved": "0.8 eV"}}, "failed": {"a barrier's change between two metals on one substrate": "an error of 0.44 eV, against a bar of 0.40 and 0.38 for predicting no change", "work of separation": "an error in a change of 1.04 J/m², against a bar of 0.45 and 0.54 for predicting no change"}}, "known_limit": "Against measurements of liquid metals on crystals with a gap, this method's works of separation did worse than predicting no change. They are those of ideal, clean faces, and can be many times the measured ones, above all on diamond, SiC and nitrides. Our DFT code often warns that a k-mesh, which is shifted off Γ, lacks the crystal's symmetry. For 107 bulk crystals with that warning, the HSE06 gaps were within 0.1 eV of VASP's. Its effect on the slabs is untested.", "warnings": ["Nothing tests how far the two crystals would react in time, or whether this interface could be grown. Other faces, endings or oxygen contents can give very different values."], "substrate": {"formula": "YOF", "space_group": "R-3m", "lattice_lengths_A": [3.786, 3.786, 18.832], "face": "(0001)", "cells_in_the_ending": 1, "outer_planes_before_relaxing": "F, Y at 1.0 Å, O at 1.6 Å", "on_the_relaxed_bare_face": "each element's outermost atom lies at a depth of 0.0 Å for F, 1.1 Å for Y and 1.6 Å for O", "hse06_gap_eV": 6.66, "r2scan_rvv10_gap_without_spin_orbit_coupling_eV": 5.47, "spin_orbit_coupling_included": true, "bare_ionisation_energy_eV": 7.53, "bare_electron_affinity_eV": 0.87}, "film": {"formula": "Ti5Si3", "space_group": "P6_3/mcm", "lattice_lengths_A": [7.44, 7.44, 5.104], "face": "(0001)", "cells_in_the_ending": 1, "outer_planes_before_relaxing": "Ti₂, Ti₃Si₃ at 1.3 Å, Ti₂ at 2.6 Å", "on_the_relaxed_bare_face": "each element's outermost atom lies at a depth of 0.0 Å for Ti and 1.1 Å for Si", "note": "The lattice lengths are the unstrained crystal's, and the bare levels the strained film's.", "bare_work_function_eV": 2.98}, "fit": "1 cell of Ti₅Si₃(0001) on 4 of YOF(0001), with [2-1-10] along [1-210], in 49.7 Å² and 112 atoms; the film is strained by +1.8% and +1.8% in the plane and −0.7% along its normal", "values": {"electron_barrier_eV": 1.42, "hole_barrier_eV": 5.24, "work_of_separation_J_per_m2": 0.77, "shortest_distance_across_A": 2.02, "interface_dipole_eV": 0.68}, "standard_errors": {"work_of_separation_J_per_m2": 0.08, "electron_barrier_eV": 0.26, "hole_barrier_eV": 0.26, "interface_dipole_eV": 0.46, "shortest_distance_across_A": 0.1}, "definitions": {"electron_barrier_eV": "The substrate's conduction edge less the Fermi level.", "hole_barrier_eV": "The Fermi level less the substrate's valence edge.", "work_of_separation_J_per_m2": "The energy to part the interface into two relaxed slabs, with the film still strained.", "shortest_distance_across_A": "The shortest distance between an atom of the substrate and one of the film.", "interface_dipole_eV": "How far joining raises the film's levels against the substrate's, from where a common vacuum level puts them.", "standard_errors": "Rough allowances for tied endings, a field in a slab, charge in r²SCAN's bands or a semimetal's gap on the k-mesh. They aren't statistical, and leave out the method's own error."}, "search": ["the learned potential PET-MAD, with D3's dispersion, relaxed 32 placings of 3 pairs of endings, and has a work of separation of 1.15 J/m² for this one", "YOF ends, before relaxing and in one cell of its face, in F, Y at 1.0 Å, O at 1.6 Å", "Ti₅Si₃ ends, before relaxing and in one cell of its face, in Ti₂, Ti₃Si₃ at 1.3 Å, Ti₂ at 2.6 Å"], "other_endings": ["in the same DFT with Ti₅Si₃ ending in Ti₃Si₃, Ti₂ at 1.3 Å, Ti₃Si₃ at 2.6 Å, which ranks 0.03 J/m² behind: electron barrier 1.94 eV, hole barrier 4.71 eV, dipole +1.60 eV and work of separation 0.73 J/m², with a bare work function of 4.41 eV for Ti₅Si₃ and Ti–F nearest across (its joined cell's furthest atom, of F, moved 0.61 Å)", "in the same DFT with Ti₅Si₃ ending in Ti, Ti₃Si₃ at 1.3 Å, Ti₂ at 2.6 Å (the cut goes through a plane of Ti₂, and leaves it partly filled, with Ti), which ranks 0.20 J/m² behind: electron barrier 1.45 eV, hole barrier 5.21 eV, dipole +1.01 eV and work of separation 0.61 J/m², with a bare work function of 3.33 eV for Ti₅Si₃ and Ti–F nearest across (its joined cell's furthest atom, of F, moved 0.57 Å)", "another pair of endings ties with the first, in this ranking or in the potential's alone, so its values could have come first"], "bonding": "shortest distance across 2.02 Å (Ti–F, the film's atom first); contacts within 1.17 times their covalent radii and 0.7 Å of both atoms' shortest: Ti–F 8.1 per nm² at 2.02–2.39 Å", "structure": {"cell_A": [[7.572, 0.0, 0.0], [-3.786, 6.558, 0.0], [0.0, 0.0, 44.8]], "symbols": "F Y O O Y F F Y O O Y F F Y O O Y F F Y O O Y F F Y O O Y F F Y O O Y F F Y O O Y F F Y O O Y F F Y O O Y F F Y O O Y F F Y O O Y F F Y O O Y F Ti Ti Ti Si Si Si Ti Ti Ti Ti Ti Si Si Si Ti Ti Ti Ti Ti Si Si Si Ti Ti Ti Ti Ti Si Si Si Ti Ti Ti Ti Ti Si Si Si Ti Ti", "substrate_atoms": 72, "positions_from_the_learned_potential_A": [[1.9, 1.1, 7.09], [0.0, 2.19, 8.15], [0.0, 0.0, 8.73], [0.0, 2.19, 10.41], [5.68, 3.28, 10.97], [1.89, 1.09, 12.03], [1.89, 3.28, 13.39], [1.89, 1.09, 14.44], [0.0, 2.19, 14.99], [1.89, 1.09, 16.71], [0.0, 2.19, 17.26], [0.0, 0.0, 18.31], [-0.0, 2.19, 19.73], [-1.89, 3.28, 20.66], [1.89, 1.1, 21.34], [1.9, 3.23, 23.11], [1.89, 1.1, 23.61], [-0.41, 2.35, 24.81], [0.0, 4.38, 7.09], [-1.89, 5.46, 8.15], [-1.89, 3.28, 8.73], [-1.89, 5.47, 10.41], [7.57, 0.0, 10.97], [0.0, 4.37, 12.03], [-0.0, 6.56, 13.39], [0.0, 4.37, 14.44], [-1.89, 5.46, 14.99], [-0.0, 4.37, 16.71], [-1.89, 5.46, 17.26], [-1.89, 3.28, 18.31], [-1.89, 5.46, 19.73], [0.0, 0.01, 20.7], [0.03, 4.39, 21.29], [3.73, 0.02, 23.1], [-0.03, 4.34, 23.49], [-1.83, 5.02, 24.81], [5.68, 1.1, 7.09], [3.79, 2.19, 8.15], [3.79, 0.0, 8.73], [3.79, 2.19, 10.41], [1.89, 3.28, 10.97], [5.68, 1.09, 12.03], [5.68, 3.28, 13.39], [5.68, 1.09, 14.44], [3.79, 2.19, 14.99], [5.68, 1.09, 16.71], [3.79, 2.19, 17.26], [3.79, 0.0, 18.31], [3.79, 2.19, 19.73], [1.89, 3.27, 20.69], [5.68, 1.06, 21.29], [5.68, 3.28, 22.87], [5.66, 1.13, 23.49], [4.13, 2.45, 24.8], [3.79, 4.38, 7.09], [1.89, 5.46, 8.15], [1.89, 3.28, 8.73], [1.89, 5.47, 10.41], [3.79, 0.0, 10.97], [3.79, 4.37, 12.03], [3.79, 6.56, 13.39], [3.79, 4.37, 14.44], [1.89, 5.46, 14.99], [3.79, 4.37, 16.71], [1.89, 5.46, 17.26], [1.89, 3.28, 18.31], [1.89, 5.47, 19.7], [3.78, 0.0, 20.69], [3.75, 4.39, 21.29], [0.04, 0.03, 23.1], [3.82, 4.37, 23.49], [1.89, 5.46, 24.54], [0.05, 1.09, 37.61], [2.82, 2.69, 37.61], [-0.97, 6.04, 37.61], [4.83, 1.08, 37.71], [4.21, 5.1, 37.71], [0.43, 3.62, 37.71], [1.89, 5.46, 36.68], [5.68, 3.27, 36.68], [3.77, 1.08, 35.21], [-2.83, 6.01, 35.21], [0.96, 2.71, 35.21], [6.48, 1.08, 35.25], [3.39, 3.67, 35.25], [-0.4, 5.05, 35.25], [5.68, 3.27, 34.0], [1.89, 5.45, 34.0], [0.01, 1.08, 32.72], [2.83, 2.72, 32.72], [-0.94, 6.01, 32.72], [4.87, 1.08, 32.72], [4.19, 5.07, 32.72], [0.41, 3.66, 32.72], [1.89, 5.45, 31.46], [5.68, 3.27, 31.45], [3.79, 1.08, 30.17], [-2.84, 6.0, 30.18], [0.94, 2.73, 30.18], [6.51, 1.09, 30.2], [3.38, 3.65, 30.2], [-0.42, 5.07, 30.2], [5.68, 3.27, 28.87], [1.89, 5.46, 28.95], [0.01, 1.08, 27.77], [2.83, 2.71, 27.77], [-0.94, 6.01, 27.77], [4.89, 1.08, 27.59], [4.17, 5.05, 27.59], [0.4, 3.68, 27.59], [1.89, 5.46, 26.51], [5.68, 3.27, 26.31]], "relaxed_positions_A": [[1.9, 1.1, 7.09], [0.0, 2.19, 8.15], [0.0, 0.0, 8.73], [0.0, 2.19, 10.41], [5.68, 3.28, 10.97], [1.89, 1.09, 12.03], [1.89, 3.28, 13.39], [1.89, 1.09, 14.44], [0.0, 2.19, 14.99], [1.89, 1.09, 16.71], [0.0, 2.19, 17.26], [0.0, 0.0, 18.31], [-0.01, 2.19, 19.68], [-1.89, 3.28, 20.68], [1.89, 1.09, 21.29], [1.9, 3.2, 23.06], [1.89, 1.09, 23.71], [-0.38, 2.37, 24.7], [0.0, 4.38, 7.09], [-1.89, 5.46, 8.15], [-1.89, 3.28, 8.73], [-1.89, 5.47, 10.41], [7.57, 0.0, 10.97], [0.0, 4.37, 12.03], [0.0, 6.56, 13.39], [0.0, 4.37, 14.44], [-1.89, 5.46, 14.99], [0.0, 4.37, 16.71], [-1.89, 5.46, 17.26], [-1.89, 3.28, 18.31], [-1.89, 5.45, 19.68], [0.02, 0.01, 20.74], [0.04, 4.39, 21.28], [3.71, 0.04, 23.06], [-0.02, 4.35, 23.52], [-1.86, 5.03, 24.7], [5.68, 1.1, 7.09], [3.79, 2.19, 8.15], [3.79, 0.0, 8.73], [3.79, 2.19, 10.41], [1.89, 3.28, 10.97], [5.68, 1.09, 12.03], [5.68, 3.28, 13.39], [5.68, 1.09, 14.44], [3.79, 2.19, 14.99], [5.68, 1.09, 16.71], [3.79, 2.19, 17.26], [3.79, 0.0, 18.31], [3.8, 2.19, 19.68], [1.9, 3.26, 20.74], [5.68, 1.05, 21.28], [5.68, 3.28, 22.82], [5.67, 1.13, 23.52], [4.13, 2.42, 24.7], [3.79, 4.38, 7.09], [1.89, 5.46, 8.15], [1.89, 3.28, 8.73], [1.89, 5.47, 10.41], [3.79, 0.0, 10.97], [3.79, 4.37, 12.03], [3.79, 6.56, 13.39], [3.79, 4.37, 14.44], [1.89, 5.46, 14.99], [3.79, 4.37, 16.71], [1.89, 5.46, 17.26], [1.89, 3.28, 18.31], [1.89, 5.46, 19.65], [3.77, 0.01, 20.74], [3.75, 4.39, 21.28], [0.07, 0.04, 23.06], [3.82, 4.36, 23.52], [1.89, 5.46, 24.44], [0.05, 1.1, 37.61], [2.82, 2.7, 37.61], [-0.97, 6.05, 37.61], [4.83, 1.09, 37.71], [4.22, 5.11, 37.71], [0.43, 3.63, 37.71], [1.89, 5.46, 36.68], [5.68, 3.28, 36.68], [3.77, 1.09, 35.21], [-2.83, 6.02, 35.21], [0.96, 2.72, 35.21], [6.48, 1.09, 35.25], [3.39, 3.68, 35.25], [-0.4, 5.06, 35.25], [5.68, 3.28, 34.0], [1.89, 5.46, 34.0], [0.01, 1.09, 32.72], [2.83, 2.73, 32.72], [-0.94, 6.02, 32.72], [4.87, 1.09, 32.72], [4.2, 5.08, 32.72], [0.41, 3.66, 32.72], [1.89, 5.46, 31.46], [5.68, 3.28, 31.44], [3.8, 1.09, 30.17], [-2.85, 6.0, 30.17], [0.95, 2.74, 30.17], [6.5, 1.1, 30.21], [3.39, 3.66, 30.21], [-0.42, 5.07, 30.21], [5.68, 3.28, 28.84], [1.89, 5.46, 28.95], [-0.01, 1.09, 27.79], [2.85, 2.75, 27.79], [-0.94, 6.0, 27.79], [4.88, 1.07, 27.56], [4.17, 5.07, 27.56], [0.42, 3.69, 27.56], [1.9, 5.46, 26.46], [5.68, 3.28, 26.3]], "largest_force_eV_per_A": 0.023}, "run_times": ["structure search with the learned potential PET-MAD and D3 (112 atoms): 241 s on 16 vCPUs (AMD EPYC).", "r²SCAN+rVV10 potentials and edges of a bulk crystal in our DFT code (6 atoms): 11 s on 16 vCPUs (AMD EPYC).", "HSE06 band edges of a bulk crystal in our DFT code (6 atoms): 9 s on 16 vCPUs (AMD EPYC).", "r²SCAN+rVV10 relaxation of a slab in our DFT code, 7 runs (40 to 112 atoms): 72 to 816 s each on 16 vCPUs (AMD EPYC, Intel Xeon).", "r²SCAN+rVV10 single point of a slab in our DFT code, 7 runs (40 to 112 atoms): 45 to 338 s each on 16 vCPUs (AMD EPYC)."]}